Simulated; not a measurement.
{"series": "Pairs of B on a site of Si with a defect on a site of O in zircon-type HfSiO4, at the charge -2", "what_changes": "the partner", "about": "These values are gathered from the members' own records, and the series may have further members that aren't given here. A pair of members is compared in the methods that have both. The methods disagree on it if two put it in opposite orders, each by more than any stated margin, and it's otherwise too close to tell if one is within that margin. Signs are counted likewise. A percentage is null where the mean size is within the margin. Agreement between methods doesn't show that they're right.", "quantities": [{"quantity": "the relaxation volume with the Fermi level tied to the valence band's edge, in Å³", "methods_and_checks": ["Plane-wave PAW DFT, from supercells' stresses, with each method on its own lattice. Against measurements, and as a share of their mean size, HSE06 missed the volumes of 12 dopants in Si, Ge, GaAs and diamond by 20% on average, the pressure shifts of 16 levels in Si, Ge, GaAs and InP by 19%, and the traceless dipoles of 6 defects in Si and diamond by 26%, with every clear sign right. Most of those levels' shifts are largely the band's own. No other host was checked, and so no oxide or nitride."], "members": [{"member": "F on a site of O", "note": "In the search this pair lay above its separated parts at every Fermi level, so it isn't bound, and would last only while they can't move.", "HSE06": 0.7, "DD-r²SCAN": 0.5, "r²SCAN": 0.7, "HSEsol": 0.2}, {"member": "N on a site of O", "note": "In the search this pair lay above its separated parts at every Fermi level, so it isn't bound, and would last only while they can't move.", "HSE06": -1.9, "DD-r²SCAN": -1.9, "r²SCAN": -1.9}], "agreement": {"margin": 0.7, "all methods": {"on_each_member's_sign": {"agree": 1, "disagree": 0, "too_close_to_tell": 1}, "on_each_pair's_order": {"agree": 1, "disagree": 0}}, "DD-r²SCAN against HSE06": {"on_each_member's_sign": {"agree": 1, "disagree": 0, "too_close_to_tell": 1}, "on_each_pair's_order": {"agree": 1, "disagree": 0}, "mean_difference": -0.1, "mean_absolute_difference_as_percent_of_the_mean_size": 7.7, "mean_absolute_difference_in_changes_between_members_as_percent_of_their_mean_size": 7.7}, "r²SCAN against HSE06": {"on_each_member's_sign": {"agree": 1, "disagree": 0, "too_close_to_tell": 1}, "on_each_pair's_order": {"agree": 1, "disagree": 0}, "mean_difference": 0.0, "mean_absolute_difference_as_percent_of_the_mean_size": 0.0, "mean_absolute_difference_in_changes_between_members_as_percent_of_their_mean_size": 0.0}}}]}